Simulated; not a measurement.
{"formula": "Ca2LuTaO6", "space_group": "P2_1/c", "property": "Bader charges", "method": {"name": "r²SCAN, with Bader's analysis of the density", "program": "our DFT code", "known_error": "In our tests on over 100 crystals, our DFT code's and VASP's mean charges of an element differed by 0.01 e in the median, and by about 0.3 e at most, in perchlorates, where our DFT code's match a calculation with all the electrons."}, "notes": ["A Bader charge is not an oxidation state: in a salt it's usually smaller, and in an alloy it also counts how the atoms share the space.", "Our own script averages the atoms' charges, and gives any maximum of the density on a bond between two like atoms of a non-metal or metalloid to those atoms.", "The values leave out spin–orbit coupling.", "The remaining notes are on the crystal's structure and ground state.", "In a wide-gap oxide of Ti, V, Nb, Ta, Mo or W, the gap in r²SCAN is typically 0 to 15% below the measured edge of absorption, by our tests.", "With spin–orbit coupling a gap in r²SCAN is usually too narrow, so it needn't be nearer the real one than the gap without."], "values": {"mean_charges_e": {"Ca": 1.6, "Lu": 2.19, "Ta": 3.01, "O": -1.4}, "mean_basin_volumes_Å3": {"Ca": 11.8, "Lu": 11.5, "Ta": 8.9, "O": 14.0}}, "structure": {"cell": {"a": 5.555, "b": 5.764, "c": 9.725, "beta": 124.79}, "sites": [["Ca", "4e", 0.262, 0.0532, 0.7477], ["Lu", "2a", 0, 0, 0], ["Ta", "2d", 0.5, 0, 0.5], ["O", "4e", 0.1554, 0.0429, 0.2636], ["O", "4e", 0.2636, 0.6877, 0.0534], ["O", "4e", 0.3783, 0.2134, 0.0614]], "relaxed_in": "r²SCAN", "starting_structure": "a guess, made by putting other elements into a known structure and scaling its cell"}, "ground_state": {"method": "r²SCAN", "program": "our DFT code", "energy_above_hull_meV_per_atom": 0, "magnetic_order": "none"}, "run_times": {"this_property": ["Our DFT code, r²SCAN single point with Bader charges (20 atoms, 150 k-points): 13 s on 16 vCPUs (Intel Xeon)."]}}